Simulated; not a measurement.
{"formula": "Sr2Tc2Ge2N", "space_group": "C2/m", "property": "orbital make-up of the electronic states", "method": {"name": "r²SCAN, with Löwdin's projections of the states", "program": "our DFT code", "known_error": "In our tests on 61 crystals, our DFT code and VASP agreed within 0.05 eV on a centre and 1 point on a share nine times in ten, but another choice of orbitals often changes a share by 10 to 60% of itself, and typically moves a centre by 0.1 eV, or by 0.3 for an early metal's d and 0.7 for a metal's p."}, "notes": ["Our DFT code projects the states on free atoms' orbitals, made orthogonal by Löwdin's method, and our own script averages over energy, so counts and shares are approximate.", "A shell's centre is the mean energy of the middle 80% of its filled states, over all its element's atoms, and its marks are the means around their 10% and 90% points. Its count includes its share of the bonds, so a formally empty shell has one too.", "What a shell has below the lowest energy that is counted, as in the 2s bands of N, O and F, is left out, so its count can be short.", "Energies are from the Fermi level, and states are counted down to −12 eV, or −17 for Ge 4s. A shell may have gaps between its marks, so its centre is a mean and needn't be a level. Weight in a distant band can pull a mark far out, and the centre too.", "Densities of states are of both spins, and are converged to about 5%, except beside narrow peaks and in dips. Those at the Fermi level are averaged over about 0.1 eV, so beside a steep edge they take in its tail.", "The rest of the states lies in shells that aren't named, such as most elements' outer s, or in no orbital, as between the atoms. Most metals' empty p shells aren't projected on, so their neighbours' counts and shares take in part of that weight.", "The empty d shell of Sr is projected on for the shares, and not for the counts.", "The d shell of Sr is wide enough to take in part of the neighbours' states, so its weight at the Fermi level can be too high."], "structure": {"cell": {"a": 11.408, "b": 4.014, "c": 7.49, "beta": 124.05}, "sites": [["Sr", "4i", 0.4382, 0, 0.6932], ["Tc", "4i", 0.1856, 0, 0.0658], ["Ge", "4i", 0.1775, 0, 0.7271], ["N", "2a", 0, 0, 0]], "relaxed_in": "r²SCAN", "starting_structure": "a guess, made by putting other elements into another crystal's structure, and relaxing or resizing it with learned potentials"}, "values": {"filled_shells": {"Tc 4d": {"electrons_per_atom": 6.1, "centre_eV": -2.43, "lower_mark_eV": -5.6, "upper_mark_eV": -0.5}, "Ge 4s": {"electrons_per_atom": 1.6, "centre_eV": -8.72, "lower_mark_eV": -9.4, "upper_mark_eV": -5.3}, "Ge 4p": {"electrons_per_atom": 3.3, "centre_eV": -2.6, "lower_mark_eV": -4.0, "upper_mark_eV": -1.1}, "N 2p": {"electrons_per_atom": 4.1, "centre_eV": -5.05, "lower_mark_eV": -6.0, "upper_mark_eV": -2.5}}, "states_at_the_fermi_level_per_eV_per_atom": 0.44, "mean_states_per_eV_per_atom_in_ranges_from_the_fermi_level": {"−1.5 to 0 eV": 0.53, "−0.3 to 0 eV": 0.46, "0 to 0.3 eV": 0.46, "0 to 1.5 eV": 0.45}, "shares_at_the_fermi_level_percent": {"Tc 4d": 58, "Sr 4d": 16, "Ge 4p": 15, "N 2p": 3, "Ge 4s": 2, "the rest": 6}, "states_at_the_fermi_level_per_eV_per_atom_of_its_element": {"Sr 4d": 0.25, "Tc 4d": 0.89, "Ge 4s": 0.038, "Ge 4p": 0.23, "N 2p": 0.078}}, "ground_state": {"method": "r²SCAN", "program": "our DFT code", "energy_above_hull_meV_per_atom": 0, "magnetic_order": "none"}, "notes_on_the_results": {"notes": ["Within 1.5 eV of the Fermi level the density of states, per eV and atom and averaged over about 0.1 eV, is highest (0.87) at −0.80 eV. It stays above half of that from −1.08 to +0.28 eV. Within 1.5 eV of the Fermi level it is lowest (0.28) at −1.30 eV."]}, "run_times": {"this_property": ["Our DFT code, r²SCAN single point with density of states, 2 runs (7 atoms, 10×10×10 k-mesh, 19×19×19 k-mesh for the density of states): 39 to 41 s each on 16 vCPUs (AMD EPYC).", "Of these, the runs added for the analysis of the shells (methods run: r²SCAN) used 11 vCPU-minutes.", "Of these, the runs added for the analysis of the Fermi level (methods run: r²SCAN) used 10 vCPU-minutes.", "A calculation may also rest on runs that weren't added for it."]}}